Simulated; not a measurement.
{"title": "Ordered monolayers of R–CH=CH₂ (R = butyl) on Si(110), with one H on each top Si atom", "method": "Plane-wave PAW DFT in VASP 6.6.1, at 0 K with no vibrations. rev-vdW-DF2 relaxed the structures, and r²SCAN+rVV10, optB88-vdW and BEEF-vdW are single points on those. The three vdW-DFs use VASP's recommended PAW datasets at 500 eV, and r²SCAN+rVV10 harder ones at 600 eV. The single points have real-space projectors, a dipole correction and on a metal a finer mesh of k-points than the relaxations. Smearing is Gaussian, of 0.15 eV on a metal and otherwise 0.03, and energies are extrapolated to none. At each density, rigid molecules with extended chains were packed from random starts, the learned potential PET-MAD-S with D3 relaxed and varied the best of those, and DFT relaxed the lowest few. The free molecule is the lowest of up to four conformers, with its chain extended.", "known_errors": "This kind of calculation missed our marks against measured monolayers, each of which was compared at its measured density, or else at the one with the lowest energy per molecule. For 33 layers the change of work function was off by 0.5 to 0.6 eV (69 to 87%, by the functional), mostly too negative, which is about as poor as guessing one value. Only 8 of those were measured from a clean face, and there rev-vdW-DF2 was off by 0.4 eV (56%). The tilts of 22 were off by 23° (109%), mostly too large. The thicknesses of 13 were off by 18%, and the densities of 18 by 19%, both mostly too small. The energies are unchecked. A second, harder search of 55 random layers found a packing over 0.1 eV lower for 3 of them, by up to 0.3 eV (16%). It moved their changes of work function, which depend strongly on the packing, by about 0.14 eV (12%) on average, and by up to 1.6 eV. Finer k-points moved 16 layers' energies by at most 0.02 eV (0.3% on average). The layer is a perfect crystal with at most three molecules in its cell, on a flat face. So small a cell can space the heads unevenly, which overstates a layer's crowding. A real layer has disordered chains, domains and pinholes, and may rebuild the face, as thiolates do on Cu, Ag and Au by binding adatoms. The search started from the stated form of the head, with acidic protons free to move, so another form may be lower. No barrier to forming the layer, or to its falling apart, was calculated. The energies leave out the entropy that a gas loses on binding, and any solvent, so they don't by themselves say which density forms. ", "face": {"name": "Si(110), with one H on each top Si atom", "made": "The slab was cut from the bulk crystal, with 5 atomic layers and an H-capped back. The lowest layer and its H are held. It keeps the lattice constants of r²SCAN+rVV10, and was relaxed again in each layer's own cell."}, "molecule": {"formula": "C₆H₁₂", "smiles": "C=CCCCC", "R": "butyl"}, "equation": "Si–H* + R–CH=CH₂ → Si–CH₂CH₂R*", "notation": "* marks what is on the face, and a negative energy is downhill from the clean face and the gas. A tilt is from the face's normal, and the thickness runs from the clean face's highest atom to each molecule's highest, both other than H, and is averaged over the cell's molecules. The change of work function is that of the vacuum level over the face, against that under the slab. It leaves out band bending.", "layers": [{"molecules_per_nm²": 4.79, "area_per_molecule_Å²": 20.9, "molecules_in_the_cell": 2, "k_points": "2×3", "energy_of_the_equation_per_molecule_eV": {"rev-vdW-DF2": -1.66, "r²SCAN+rVV10": -1.72, "optB88-vdW": -1.78, "BEEF-vdW": -1.38}, "energy_per_area_in_rev-vdW-DF2_eV_per_nm²": -7.9, "change_of_work_function_eV": {"rev-vdW-DF2": -0.7, "r²SCAN+rVV10": -0.7, "optB88-vdW": -0.69, "BEEF-vdW": -0.68}, "tilt_of_each_tail_degrees": [20, 2], "thickness_Å": 8.0, "gauche_bonds_within_the_cell's_tails": 0, "each_molecule's_bonds_to_the_face_Å": ["C–Si 1.92", "C–Si 1.91"], "packings_relaxed_with_the_potential": 80, "DFT's_other_packings_above_it_eV_per_molecule": [0.02, 0.02]}, {"molecules_per_nm²": 3.19, "area_per_molecule_Å²": 31.3, "molecules_in_the_cell": 2, "k_points": "2×3", "energy_of_the_equation_per_molecule_eV": {"rev-vdW-DF2": -1.59, "r²SCAN+rVV10": -1.66, "optB88-vdW": -1.71, "BEEF-vdW": -1.32}, "energy_per_area_in_rev-vdW-DF2_eV_per_nm²": -5.1, "change_of_work_function_eV": {"rev-vdW-DF2": -0.55, "r²SCAN+rVV10": -0.55, "optB88-vdW": -0.55, "BEEF-vdW": -0.54}, "tilt_of_each_tail_degrees": [63, 59], "thickness_Å": 5.6, "gauche_bonds_within_the_cell's_tails": 0, "each_molecule's_bonds_to_the_face_Å": ["C–Si 1.90", "C–Si 1.93"], "packings_relaxed_with_the_potential": 80, "DFT's_other_packings_above_it_eV_per_molecule": [0.01, 0.02]}], "between_the_densities": {"molecules_per_nm²_with_the_lowest_energy_per_molecule": {"rev-vdW-DF2": 4.79, "r²SCAN+rVV10": 4.79, "optB88-vdW": 4.79, "BEEF-vdW": 4.79}, "one_density_is_within_0.05_eV_of_the_lowest_in_every_method": true, "energy_of_each_added_molecule_eV": {"from 3.19 to 4.79 per nm²": {"rev-vdW-DF2": -1.8, "r²SCAN+rVV10": -1.9, "optB88-vdW": -1.9, "BEEF-vdW": -1.5}}, "note": "An added molecule's energy is a small difference between two layers, which magnifies their errors several times."}, "structure_of_one_layer": {"molecules_per_nm²": 4.79, "cell_Å": [[7.687, 0.0, 0.0], [0.0, 5.436, 0.0], [0.0, 0.0, 36.0]], "atoms_Å": ["Si 1.92 4.08 2.21 held", "H 1.92 3.20 1.00 held", "Si 0.00 0.00 2.21 held", "H 0.00 0.87 1.00 held", "Si -0.00 1.36 4.14", "Si 1.92 2.72 4.14", "Si 1.92 4.07 6.06", "Si -0.00 5.44 6.08", "Si 3.84 1.36 8.02", "Si 1.91 2.71 7.98", "Si 5.76 4.10 9.86", "H 5.75 3.23 11.09", "Si 3.85 5.46 9.96", "Si 5.77 4.08 2.21 held", "H 5.77 3.20 1.00 held", "Si 3.84 0.00 2.21 held", "H 3.84 0.87 1.00 held", "Si 3.84 1.35 4.15", "Si 5.76 2.72 4.14", "Si 5.77 4.07 6.06", "Si 3.84 5.44 6.09", "Si -0.00 1.34 8.02", "Si 5.77 2.71 7.98", "Si 1.94 4.10 9.87", "H 1.97 3.25 11.10", "Si 0.00 5.43 9.96", "C 3.79 0.88 11.68", "C 4.00 -0.14 12.81", "C 3.90 0.45 14.22", "C 4.02 -0.62 15.30", "C 3.99 -0.07 16.73", "C 4.05 -1.18 17.78", "H 4.55 1.68 11.73", "H 2.82 1.38 11.79", "H 3.26 -0.96 12.72", "H 4.99 -0.62 12.71", "H 2.93 0.98 14.33", "H 4.68 1.22 14.36", "H 3.20 -1.36 15.18", "H 4.95 -1.20 15.15", "H 4.84 0.62 16.86", "H 3.08 0.54 16.87", "H 4.05 -0.77 18.81", "H 4.95 -1.79 17.67", "H 3.18 -1.85 17.69", "C -0.04 1.01 11.57", "C 0.16 0.24 12.88", "C 0.07 1.18 14.09", "C 0.16 0.47 15.44", "C 0.10 1.44 16.63", "C 0.14 0.73 17.98", "H 0.70 1.82 11.50", "H -1.02 1.52 11.60", "H -0.60 -0.56 12.99", "H 1.14 -0.27 12.88", "H -0.88 1.75 14.04", "H 0.88 1.94 14.02", "H -0.66 -0.26 15.52", "H 1.10 -0.11 15.50", "H 0.93 2.16 16.56", "H -0.83 2.04 16.55", "H 0.06 1.44 18.82", "H 1.08 0.16 18.11", "H -0.69 0.00 18.08"]}, "run_times": ["rev-vdW-DF2 relaxation of a molecule in VASP, with the learned potential PET-MAD-S choosing the steps, 2 runs (18 atoms): 209 to 365 s each on 32 vCPUs (AMD EPYC).", "single points of a molecule in VASP, in rev-vdW-DF2, optB88-vdW, BEEF-vdW (18 atoms): 253 s on 32 vCPUs (AMD EPYC).", "single points of a molecule in VASP, in r²SCAN+rVV10 (18 atoms): 508 s on 32 vCPUs (AMD EPYC).", "search over packings with the learned potential PET-MAD-S and D3, 2 runs (64 to 78 atoms): 255 to 591 s each on 32 vCPUs (AMD EPYC, Intel Xeon).", "rev-vdW-DF2 relaxation in VASP, with the learned potential PET-MAD-S choosing the steps, 6 runs (64 to 78 atoms): 178 to 608 s each on 32 vCPUs (AMD EPYC, Intel Xeon).", "rev-vdW-DF2 relaxation in VASP, with the learned potential PET-MAD-S choosing the steps, 6 runs (28 to 42 atoms): 165 to 314 s each on 16 vCPUs (AMD EPYC, Intel Xeon).", "single points in VASP, in rev-vdW-DF2, optB88-vdW, BEEF-vdW, 2 runs (64 to 78 atoms): 168 to 322 s each on 32 vCPUs (AMD EPYC).", "single points in VASP, in r²SCAN+rVV10, 4 runs (28 to 78 atoms): 146 to 385 s each on 32 vCPUs (AMD EPYC).", "single points in VASP, in rev-vdW-DF2, with spin, 2 runs (64 to 78 atoms): 146 to 219 s each on 32 vCPUs (AMD EPYC).", "single points in VASP, in rev-vdW-DF2, optB88-vdW, BEEF-vdW, 2 runs (28 to 42 atoms): 194 to 383 s each on 16 vCPUs (AMD EPYC)."]}